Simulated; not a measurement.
{"reaction": "Ni(CO)3 + N2H4 → Ni(NH2)2(CO)3", "what": "Oxidative addition in the gas: the metal inserts into the N–NH2 bond of N2H4.", "about": "One reaction of two uncharged molecules in the gas. The first is a precursor for atomic layer or chemical vapour deposition, a fragment of one or the product of its earlier exchanges, and the other a co-reactant, etchant, by-product or radical that it may meet. Such reactions run where doses overlap, and are only analogues of those on a surface. The reaction was listed by rule, so the same pair may react faster in another way, and its molecules may never have been made. Each is taken as a monomer, though some, such as BH3 and many of Al's, dimerise. Formulas show which atoms are joined, and no multiple bonds.", "method": {"program": "PySCF 2.15.1, in Gaussian basis sets with density fitting. Elements beyond Kr have scalar-relativistic core potentials, and lighter ones no relativity.", "search": "The learned potential OrbMol-v2 searched each molecule's shapes, conformers and spins. It sought the path from random guesses with the bonds half made, and by drawing the free molecules together, and followed each saddle down on both sides. Isomers of one complex are taken to interconvert freely.", "structures": "The lowest few forms of each molecule and the lowest path's saddles were relaxed in ωB97X-D3(BJ), in def2-TZVP with def2-SVP on C and H. So were that path's intermediates, and the reactants' complex and the deepest one where the potential binds them by over 34 kJ/mol, in one whole spin. That functional also gave the harmonic vibrations (by finite differences), the dipoles, the Mayer bond orders and the Hirshfeld charges, whose free atoms are spherical, spin-restricted Hartree–Fock ones.", "energies": "Single points on those structures in def2-TZVPD, with no counterpoise correction. ωB97M-V is the main method, and each molecule has the spin that is lowest in it. Open shells are unrestricted, and so is a singlet saddle, pair's complex or molecule with a partly filled d shell, where ωB97X-D3(BJ) finds that lower. Those states were tested for stability only in that functional, from which the others start. The d⁰ molecules of Cr, Ru and Os were tested too, unless a doubt says otherwise, but are taken as open shells only where all four functionals prefer that by 8 kJ/mol or more, since exact exchange favours it. Other singlet molecules are restricted and untested. r²SCAN has no exact exchange, and usually puts barriers too low. Spin–orbit coupling is left out, but for the levels of free O, OH and halogen atoms, which are from separate first-order PBE0 runs in our DFT code.", "CCSD(T)": "On restricted Hartree–Fock orbitals with a frozen core, in def2-TZVPP, plus MP2's change on going to def2-QZVPP. It isn't extrapolated to a complete basis. Transition metals' outer s and p shells, and the d shells of Ga to Br and In to I, are correlated in these valence bases with no counterpoise correction, which overbinds their saddles and complexes (by up to 26 kJ/mol, or 39%, in a few tests in MP2).", "thermal_terms": "Ideal gases at 1 bar, of rigid rotors with unscaled harmonic vibrations, each in one conformer. The entropy of modes under about 100 cm⁻¹ is damped by Grimme's formula. All the methods share these terms."}, "known_errors": ["Against measurements on small molecules, ωB97M-V missed three of our five marks. Its reaction enthalpies are off by 7 kJ/mol on average (8%) in 27 cases with no transition metal, which passed, and by 20 (24%) in 14 with one, which missed. Its 16 rates of abstraction are off threefold on average, which passed. Its 12 other rates are off twentyfold, and their changes between like cases by 106%, which missed. The worst are its only two of transition metals: Ti(NMe2)4 with NH3 is ten million times too slow, for no known reason, and Fe(CO)4 with H2, which changes spin, 20,000 times too fast. Its 20 activation energies are off by 7 kJ/mol (42%), which missed. In that order CCSD(T), which lacks that Ti case, is off by 6%, 16%, elevenfold, eightfold and 21%. Four more cases have no calculated rate. Nearly all the rates are of silanes and germanes, and none is of Mo, W, Ru, Rh or Ir, nor of an exchange between centres, a silylation, an addition to an oxo or a transfer of O.", "In 47 random cases with a rate, most of them small, a separate search from other random starts gave one over ten times higher in 1 (2%), by 300,000 times, and over ten times lower in 2.", "DFT refines only the potential's lowest saddle for a stage, unless that fails. "], "molecules": {"Ni(CO)3": {"spin": "singlet", "charges_e": ["Ni -0.04"], "dipole_D": 0.0, "symmetry_number": 6}, "N2H4": {"spin": "singlet", "reacting_bonds": ["N–N 1.42 Å, order 1.08"], "charges_e": ["N -0.23"], "dipole_D": 2.04, "symmetry_number": 2}, "Ni(NH2)2(CO)3": {"search": "This form is from a further search, which tried other starts in this spin. It's 47 kJ/mol under the first search's in ωB97M-V, from which the path was sought.", "spin": "singlet", "other_spins_over_it_kJ_mol": {"triplet": {"ωB97M-V": 47.0, "PW6B95-D3(BJ)": 46.7, "PBE0-D3(BJ)": 56.7, "r²SCAN-D4": 90.9}}, "reacting_bonds": ["Ni–N 1.92 Å, order 0.89"], "charges_e": ["Ni +0.09"], "dipole_D": 1.66, "symmetry_number": 2}}, "the_parted_bond_in_the_product": "N–N 3.85 Å, order 0.09", "reaction_enthalpy_at_298_K_kJ_mol": {"ωB97M-V": 47.8, "PW6B95-D3(BJ)": 56.8, "PBE0-D3(BJ)": 64.4, "r²SCAN-D4": 39.5, "CCSD(T)": 23.5, "range": "40.9 kJ/mol, 88% of their mean size", "signs": "agree"}, "of_which_zero_point_kJ_mol": -6.7, "reaction_entropy_at_298_K_J_mol_K": -141.7, "ωB97M-V_reaction_free_energy_at_1_bar_kJ_mol": {"100 °C": 101.1, "200 °C": 115.5, "300 °C": 129.6, "400 °C": 143.3}, "paths": [{"whole_spin": "singlet", "tries": 328, "path": "None was found, which doesn't show that the reaction is slow.", "lowest_complexes_found": [{"what": "the reactants' complex", "enthalpy_over_the_free_reactants_at_298_K_kJ_mol": {"ωB97M-V": -56.8, "PW6B95-D3(BJ)": -51.2, "PBE0-D3(BJ)": -62.8, "r²SCAN-D4": -82.8, "range": "31.6 kJ/mol, 50% of their mean size", "signs": "agree"}, "entropy_at_298_K_J_mol_K": -144.5, "parting": ["N–N 1.43 Å, order 1.08"], "forming": ["Ni–N 2.11 Å, order 0.32", "Ni–N 2.98 Å, order 0.00"], "charge_on_the_first_reactants_atoms_e": -0.21}]}], "doubts": ["Some of these results are doubtful; see the notes after them."], "notes_on_the_results": {"doubts": ["CCSD(T) is unsure for Ni(NH2)2(CO)3, whose T1 diagnostic is 0.051.", "In ωB97X-D3(BJ) Ni(NH2)2(CO)3 has a singlet form at least 12 kJ/mol lower, in which a ligand has left the Ni, so it may not last.", "The product's new ligands are 178° apart. No lower minimum was found with them side by side."]}, "run_times": ["search over shapes, conformers and spins, with the learned potential OrbMol-v2, 3 runs (6 to 13 atoms): 16 to 88 s each on 4 vCPUs (AMD EPYC).", "ωB97X-D3(BJ) relaxations and vibrations, and single points in four functionals, in PySCF, 3 runs (7 to 13 atoms): 214 to 2,977 s each on 8 vCPUs (AMD EPYC, Intel Xeon).", "ωB97X-D3(BJ) relaxations and vibrations, and single points in four functionals, in PySCF (6 atoms): 35 s on 4 vCPUs (AMD EPYC).", "search for a reaction's path, with the learned potential OrbMol-v2, 6 runs (13 atoms): 216 to 707 s each on 16 vCPUs (AMD EPYC, Intel Xeon).", "ωB97X-D3(BJ) relaxation of a complex, its vibrations, and single points in four functionals, in PySCF (13 atoms): 969 s on 8 vCPUs (AMD EPYC).", "ωB97X-D3(BJ) saddle search and vibrations, and single points in four functionals, in PySCF, 2 runs (13 atoms): 2,831 to 22,358 s each on 8 vCPUs (AMD EPYC, Intel Xeon).", "ωB97X-V saddle search and vibrations, and single points in four functionals, in PySCF (13 atoms): 17,296 s on 32 vCPUs (Intel Xeon).", "CCSD(T) in a triple-zeta basis, and MP2 in that and a quadruple-zeta one, in PySCF (7 atoms): 718 s on 16 vCPUs (AMD EPYC).", "CCSD(T) in a triple-zeta basis, and MP2 in that and a quadruple-zeta one, in PySCF (6 atoms): 22 s on 4 vCPUs (AMD EPYC).", "CCSD(T) in a triple-zeta basis, and MP2 in that and a quadruple-zeta one, in PySCF (13 atoms): 2,909 s on 32 vCPUs (AMD EPYC)."]}